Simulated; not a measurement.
{"film": "amorphous In–Ga–Zn oxide (In:Ga:Zn = 1:4:1)", "defect": "one F in place of an O", "series": "F atoms in place of O in amorphous In–Ga–Zn oxide (In:Ga:Zn = 1:4:1), from site to site", "method": "Plane-wave PAW DFT in our DFT code, at the one k-point (¼, ¼, ¼) and at the film's own fixed lattice. r²SCAN found the structures, with the middle of a smooth cutoff at 330 eV in the searches and then at 540 eV. HSE06, DD-PBE0 and HISS are single points at those structures, at 510 eV. DD-PBE0 has 1/ε∞ = 0.294 of exact exchange, by the film's calculated ε∞, and HISS is a double range-separated hybrid. An even number of electrons was relaxed without spin, and then tested for a lower magnetic state in r²SCAN, but not in the hybrids. \"HSE06, relaxed\" is no single point, but has each structure converged again in HSE06. At each charge DFT relaxed starting structures about the site. Where a first round of those gave a form of the wanted sort, with an even number of electrons, a learned potential proposed more. The lowest form of that sort was taken, which needn't be the lowest in the cell. Where hops were searched, it then settled, step by step, into any lower minimum that it reaches with its charge kept, either over less than 0.2 eV or, if that minimum is no hop away, by a way no higher than its lowest hop. The film wasn't annealed about it. At +1 it's the ion F⁻ at the chosen O's site, or within 2.5 Å of it. At −1, r²SCAN searched for a form that traps two further electrons on metals, of which one lies within 4.2 Å of that site or of the ion. Where there is none, or the level (+1/−1) lies over the conduction edge, it's a shallow donor as far as this search shows, and any such trap is at most metastable. Its starts had the ion at or beside its site, so that form and level are for an ion that has had no time to diffuse away. Parting into a neutral vacancy and a distant ion is often lower, and is estimated apart, where both were calculated. That adds the vacancy's formation energy to that of the added ion that is its cell's lowest in r²SCAN, with no interaction or barrier. Charge 0 wasn't searched, since all three traps of one electron that we tested gave it to the band in a larger cell. A hop moves the defect by over 1.5 Å, or changes which anions are bonded to each other. It keeps its charge all the way, and in r²SCAN has a barrier back of at least 0.15 eV. Ways on which the charge leaves for a band weren't aimed at, and don't count. A move of under 2.5 Å counts only if the ion both loses a metal and gains one. Changing places with an O was hardly searched. A hop may only cross the void that it's in, and leaving that can take several times as much, so the lowest doesn't show how mobile it is. Its hops were aimed at places between the film's atoms. Most leave its own site vacant, though an O may move in. Those by way of a second vacancy, which may be far lower, weren't searched. A hop's barrier is r²SCAN's highest saddle over the start, with no zero-point energy or correction for images. Where it has several, those within 0.1 eV of that one were tested too, and some lower ones, as where its prefactor is large. Its rate adds the waiting time over any of them that lengthens the wait by a quarter or more in some method. An untested one may still be the slowest. A rate is along that one way, and counts no time in any minimum but the start. A hop's end may fall further. A single hop may be undone, so these aren't the activation energies of diffusion. Climbing-image nudged elastic bands (NEBs) ran towards the likeliest neighbouring minima. A saddle was sought at each hump, and any that converged was relaxed down both sides, until saddles, or NEBs with no hump, joined the two ends, or a few rounds had run. The lowest hops found are given, with each sort of end in turn. Rates are from harmonic transition-state theory with quantum modes and no thermal expansion, times Skodje and Truhlar's tunnelling factor for a parabolic barrier. A prefactor is one saddle's rate divided by exp(−barrier/kT), so it includes the zero-point energy, which the barrier leaves out. Every method's rate has r²SCAN's prefactor, in which any other mode within 15 cm⁻¹ of zero counts as 15. The modes are the whole cell's, at the lower cutoff. Structures and charges are r²SCAN's. A way that was still unjoined after a few rounds of NEBs was dropped, unless those put it under every joined hop, in which case more were run. In, Ga and Zn count as bonded to O, F or N within 2.65, 2.35 and 2.5 Å, and to Cl within 0.35 more. Two anions are bonded within 2.1 Å, or 2.3 with Cl. A metal's count of O leaves out an added O₂. Its bond to O is broken or made if it passes that length by 0.15 Å on both sides.", "film's_making": "The film is modelled by 8 cubic, periodic and stoichiometric cells of 174 atoms, with no surface and no hydrogen of their own. A learned potential cooled each from a melt, at 10 K/ps from 1,900 to 700 K, at no pressure. r²SCAN relaxed the cells to zero pressure, though a cube keeps a shear stress of about 1 GPa, and aged them: it put a vacancy (neutral, and +2) or a proton at each O, or a hydride beside each metal atom, relaxed, undid that and relaxed again, and kept any form that was over 0.04 eV lower with no O–O or metal–metal bond. A wider search can still find lower ones. A sputtered or ALD film isn't made so, and its structure may differ.", "known_errors": "At 14 sites of seven such defects in two compositions, r²SCAN's search was repeated with about twice the starts and paths. Two, of F and Cl in an O's place, found lower starts and hadn't ended. Of the others' 14 lowest barriers, eight stayed within 0.05 eV, and six fell, by 3 to 23%, so a lower hop is often missed. Converged again in cells four times as large, in r²SCAN at the lower cutoff, 13 barriers moved by 0.06 eV (root mean square; 4% of their mean), and one of them by about 20%. Another, which moves 26 atoms, didn't converge there. At the same structures, 94 r²SCAN barriers, none of them O₂'s, differed in VASP by 0.05 eV (root mean square; 4% of their mean), and the oxide ion's by 9%. Against the RPA at the same structures, 131 barriers of F, Cl, N₂ and the oxide ion differed by 8% in r²SCAN, 4% in HSE06, 5% in DD-PBE0 and 14% in HISS (root mean squares, over their mean of 1.3 eV). These defects' prefactors weren't tested, and nor was the harmonic approximation.", "lab_check": "We know of no measured barrier or rate that is surely this defect's, so these values are unchecked.", "cell": {"atoms": "In12 Ga48 Zn12 O102", "side_Å": 12.82, "film's_density_g/cm³": 5.53}, "site": "cell 2, site 112 (Ga3), an O that was chosen at random, apart from its cell's others", "charges": [{"charge": "+1", "start": {"it_is": "a fluoride ion", "its_anions": [{"atom": "F", "its_metals_(and_how_many_O_each_has)": "Ga at 1.89 Å (4 O), Ga at 2.03 Å (4 O), Ga at 2.31 Å (5 O)", "Bader_charge_e": -0.8}]}, "search": "18 relaxations at neighbouring places, 23 NEBs and 15 saddles, some of which may be the same", "hops": [{"hop": "F moves to another place", "its_move_Å": 3.13, "its_metals": {"kept": "Ga", "lost": "Ga2", "gained": "GaZn"}, "from_its_site_at_the_start_and_the_end_Å": [0.2, 3.1], "an_O_ends_within_1_Å_of_where_it_was": true, "saddles_on_the_way": 2, "film's_change": {"furthest_move": "F by 3.13 Å", "move_over_0.5_Å": "1 F, 10 O, 2 In, 2 Zn and 3 Ga", "bonds_broken": "2 In–O, 5 Ga–O and 4 Zn–O", "bonds_made": "4 In–O, 6 Ga–O and 2 Zn–O"}, "saddle": {"its_unstable_mode_moves_most": "F", "its_anions": [{"atom": "F", "its_metals_(and_how_many_O_each_has)": "Ga at 1.83 Å (3 O), Zn at 2.27 Å (5 O), Ga at 2.27 Å (4 O)", "Bader_charge_e": -0.79}], "atoms_within_3.5_Å_of_the_moving_F_xyz": "F 0.00 0.00 0.00; Ga 1.80 0.16 0.30; Zn -0.69 2.08 0.58; Ga -1.51 -0.18 -1.68; O -0.13 -1.39 -1.93; O 1.22 1.71 1.18; O -2.26 0.98 -0.41; O 0.56 -2.41 0.93; O -1.32 1.00 2.17; Ga -2.54 -0.05 1.28; Ga -0.15 -2.77 -0.72; O 2.59 0.16 -1.37; O -2.48 -1.74 0.28; Zn 0.49 0.95 3.00; Zn 1.32 -0.64 -2.86; O -0.46 2.89 -1.34; Ga -0.01 -2.13 2.63; O 2.99 -0.64 1.48", "imaginary_wavenumber_cm⁻¹": 72}, "end": {"it_is": "a fluoride ion", "its_anions": [{"atom": "F", "its_metals_(and_how_many_O_each_has)": "Ga at 1.98 Å (4 O), Ga at 2.10 Å (4 O), Zn at 2.12 Å (5 O)", "Bader_charge_e": -0.8}]}, "end_over_the_start_eV": {"r²SCAN": 1.35, "HSE06": 1.4, "DD-PBE0": 1.39, "HISS": 1.42, "HSE06, relaxed": 1.4}, "barrier_eV": {"r²SCAN": 1.76, "HSE06": 1.82, "DD-PBE0": 1.82, "HISS": 1.86, "HSE06, relaxed": 1.82}, "barrier's_range_across_methods": {"eV": 0.1, "percent_of_their_mean": 6}, "zero-point_change_eV": 0.03, "rates": {"100 °C": {"prefactor_THz": 0.37, "log10_of_the_rate_per_second": {"r²SCAN": -12.2, "HSE06": -13.0, "DD-PBE0": -13.0, "HISS": -13.6, "HSE06, relaxed": -13.0}, "range_in_decades": 1.4}, "250 °C": {"prefactor_THz": 0.44, "log10_of_the_rate_per_second": {"r²SCAN": -5.3, "HSE06": -5.9, "DD-PBE0": -5.9, "HISS": -6.3, "HSE06, relaxed": -5.9}, "range_in_decades": 1.0}, "400 °C": {"prefactor_THz": 0.48, "log10_of_the_rate_per_second": {"r²SCAN": -1.5, "HSE06": -1.9, "DD-PBE0": -2.0, "HISS": -2.3, "HSE06, relaxed": -1.9}, "range_in_decades": 0.8}}, "notes": ["Much of the cell rearranges on the way, so its barrier and prefactor may depend strongly on the cell's size."]}], "barriers_of_the_other_hops_that_were_found,_in_r²SCAN_at_the_lower_cutoff_eV": [2.17, 2.64, 2.81, 2.88], "notes": ["r²SCAN's search also met a minimum 0.71 eV under the start, with the defect 2.8 Å away and 2 of the atoms moved by over 0.5 Å."]}], "note_on_the_runs": "A run of rough relaxations has up to four, with the time of all and the steps of the longest.", "run_times": ["rough r²SCAN relaxations of a search, in our DFT code, 5 runs (174 atoms): 318 to 991 s each on 4 vCPUs (AMD EPYC, Intel Xeon).", "rough r²SCAN bands, with their saddles and descents, in our DFT code, 23 runs (174 atoms): 270 to 2,943 s each on 4 vCPUs (AMD EPYC, AMD EPYC 9755, Intel Xeon).", "r²SCAN saddle search and single point, in our DFT code (174 atoms): 383 s on 8 vCPUs (Intel Xeon).", "single points in HSE06, DD-PBE0, HISS, with the search for lower states, in our DFT code, 2 runs (174 atoms): 39 s each on one H100.", "HSE06 saddle search and single point, in our DFT code (174 atoms): 28 s on one H100.", "r²SCAN relaxation and single point, in our DFT code (174 atoms): 192 s on 8 vCPUs (AMD EPYC).", "HSE06 relaxation and single point, in our DFT code (174 atoms): 23 s on one H100.", "the whole cell's rough r²SCAN force constants, by finite differences, in our DFT code, 2 runs (174 atoms): 13,271 to 16,387 s each on 4 vCPUs (AMD EPYC)."]}